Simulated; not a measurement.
{"subject": "a clean grain boundary", "material": "ZrN (rock salt)", "boundary": "Σ9 (111)/(-1-15)[1-10] asymmetric tilt boundary", "method": "Plane-wave PAW DFT in our DFT code, at 0 K, without vibrations or spin–orbit coupling. The cell is a periodic bicrystal of 62 atoms, with two equivalent boundaries about 15 Å apart. r²SCAN relaxed its atoms (to 0.01 eV/Å, from a shaken start in place of the program's test for saddles) and its third vector, with the other two held at r²SCAN's bulk lattice. The boundary's energy is the bicrystal's excess over the perfect crystal, on the same k-points in the plane. The work of separation is the energy to part one boundary into two faces in the same repeat, so it has no plastic work and no larger reconstruction. The faces are as the cut leaves them, and may keep part of the boundary. r²SCAN relaxed the faces on a coarser mesh, and their energy is on the bicrystal's. The values in PBEsol and RPBE are single points on r²SCAN's structures, scaled evenly to each method's own bulk volume. The bicrystal's mesh has 126 k-points, a Gaussian smearing of 0.15 eV is extrapolated to none, and the smooth cutoff's middle is 510 eV in r²SCAN, 480 eV in PBEsol and 480 eV in RPBE. The search for lower electronic states was on for these energies.", "search": "Potentials only proposed the structures. 455 trials, many with annealing, varied the grains' slide and the boundary's number of atoms, in repeats of up to 2 coincidence cells, at the crystal's own composition. Most ran on the learned potential NEP89, and the learned potential PET-MAD ranked the best. The first two searches, which were independent, ended on the same energy. r²SCAN relaxed 4 candidates, and this is the lowest that ended soundly, or the simplest within 0.003 J/m² plus 0.7% of it. The cut is the weakest that the potential found among 29 flat and wavy ones, with the two weakest compared in r²SCAN.", "lab_check": "Our energies of conducting compounds' boundaries have no lab check, as we found no usable measurement.", "our_tests": "These are of samples from all our crystals. Of 62 boundaries searched again, about three times as long and from other seeds, 4 fell by 3 to 5% in energy and no other by over 1%. In 30, grains 1.7 times as thick changed the energy by 1.3% on average (at most 6.5%), and the excess volume by 0.03 Å (10% of its mean). Relaxing 13 again, with no symmetry and the program's own tolerances and test for saddles, left 12 within 0.5%, while one grain of the other transformed. On six, VASP's r²SCAN was within 3% of our DFT code's in the work of separation, and in the energy within 4%, or 0.003 J/m² for a twin of 0.02.", "doubts": ["Its work of separation is an upper bound, as a larger repeat or a further search may find a weaker cut."], "geometry": {"disorientation_deg": 38.9, "lower_grain's_directions": {"x": "[1-10]", "y": "[11-2]"}, "r²SCAN_lattice_constants_A": [4.586, 4.586, 4.586], "in_series": ["the misorientation of the (114) twin, on other planes through [1-10], at 35.3° (the plane's inclination to (114))"]}, "boundary_energy_J_m2": {"r²SCAN": 2.184, "PBEsol": 2.518, "RPBE": 1.918}, "work_of_separation_J_m2": {"r²SCAN": 2.63, "PBEsol": 2.8, "RPBE": 2.11}, "agreement": "The methods agree on the sign of the boundary's energy, and span 27% of r²SCAN's value. The methods agree on the sign of the work of separation, and span 26% of r²SCAN's value.", "r²SCAN_plain_faces": {"about": "r²SCAN relaxed the perfect crystal's slab, 14 Å thick or more and in its smallest repeat, at the flat cut on this plane that the potential found weakest. Where the grains' planes differ, it's the mean of their two slabs. The work to those faces is the work of that cleaving less the boundary's energy.", "work_of_cleaving_the_perfect_crystal_J_m2": 4.85, "work_of_separation_to_those_faces_J_m2": 2.67}, "r²SCAN_form": {"about": "A bond joins unlike atoms within 2.87 Å, so any between like atoms go uncounted. An atom is disturbed if its nearest shells, of twelve or more atoms, lie, as a root mean square, over a tenth of the shortest bond from their places in either grain. A hole's radius is the distance from its middle to the nearest nucleus. Counts are for one boundary.", "excess_volume_A3_per_A2": 0.83, "repeat_in_coincidence_cells": 1, "repeat's_area_A2": 27.3, "the_boundary's_plane_is": "no mirror or glide plane", "disturbed_atoms_per_nm2": 47.6, "net_bonds_missing_per_nm2": 22.0, "bonds_cut_in_separation_per_nm2": 7.3, "shortest_distances_A": {"bicrystal": {"N–N": 2.97, "N–Zr": 2.1, "Zr–Zr": 3.12}, "bulk": {"N–N": 3.24, "N–Zr": 2.29, "Zr–Zr": 3.24}}, "roomiest_hole's_radius_A": {"bicrystal": 2.24, "bulk": 1.99}}, "r²SCAN_sites": {"about": "The 12 most disturbed of the boundary's unlike sites, and then the bulk's.", "columns": ["element", "height_over_the_boundary_A", "in_each_repeat", "bonds", "shortest_bond_A", "mean_bond_A", "voronoi_volume_A3", "bader_charge_e"], "rows": [["Zr", -0.55, 1, 4, 2.1, 2.23, 16.4, 1.74], ["Zr", -0.54, 1, 4, 2.26, 2.27, 16.3, 1.44], ["N", 0.91, 1, 4, 2.1, 2.16, 14.6, -1.8], ["N", -2.06, 1, 4, 2.14, 2.14, 14.9, -1.74], ["Zr", 1.22, 1, 5, 2.18, 2.23, 13.9, 2.11], ["N", -1.77, 1, 5, 2.26, 2.27, 14.3, -1.9], ["N", 1.58, 1, 6, 2.3, 2.32, 12.5, -2.01], ["N", -1.81, 1, 6, 2.25, 2.29, 12.1, -1.99], ["Zr", 2.15, 1, 5, 2.26, 2.3, 14.3, 1.54], ["N", 2.65, 1, 5, 2.22, 2.25, 14.0, -1.89], ["Zr", -2.99, 1, 6, 2.15, 2.29, 12.0, 2.14], ["Zr", 2.95, 1, 6, 2.19, 2.27, 11.7, 2.11], ["Zr", "bulk", null, 6, 2.29, 2.29, 12.1, 1.98], ["N", "bulk", null, 6, 2.29, 2.29, 12.1, -1.98]]}, "r²SCAN_other_forms": [{"repeat_in_coincidence_cells": 2, "boundary_energy_J_m2": 2.207, "excess_volume_A3_per_A2": 0.78}, {"repeat_in_coincidence_cells": 1, "boundary_energy_J_m2": 2.301, "excess_volume_A3_per_A2": 0.86}], "r²SCAN_structure": {"about": "The relaxed bicrystal, in Cartesian Å. One boundary lies at z = 14.51, and the other at about 0.", "cell": [[3.243, 0.0, 0.0], [1.621, 8.425, 0.0], [0.0, -2.274, 29.01]], "atoms": ["Zr 2.43 7.88 0.83", "Zr 4.05 4.87 0.84", "N 2.43 0.43 2.06", "N 2.43 6.00 2.10", "N 0.81 3.36 2.35", "Zr 0.81 1.42 3.28", "Zr 4.05 6.96 3.38", "Zr 2.43 4.21 3.46", "N 2.43 7.97 4.71", "N 2.43 2.31 4.73", "N 4.05 5.16 4.81", "Zr 2.43 0.46 6.07", "Zr 0.81 3.27 6.09", "Zr 2.43 6.10 6.12", "N 0.81 1.39 7.37", "N 2.43 4.21 7.40", "N 4.05 7.04 7.42", "Zr 2.43 2.32 8.68", "Zr 4.05 5.16 8.70", "Zr 0.81 -0.46 8.72", "N 0.81 3.27 9.99", "N 2.43 6.11 10.07", "N 2.43 0.45 10.08", "Zr 2.43 4.22 11.34", "Zr 0.81 1.47 11.41", "Zr 4.05 7.00 11.51", "N 4.05 5.07 12.44", "N 2.43 2.42 12.69", "N 0.81 -0.43 12.73", "Zr 4.05 3.55 13.95", "Zr 2.43 0.54 13.97", "N 4.05 5.06 15.41", "Zr 2.43 6.48 15.73", "N 2.43 -0.33 16.09", "Zr 0.81 1.26 16.65", "N 2.43 2.78 17.15", "Zr 4.05 4.27 17.46", "N 2.43 5.90 17.84", "Zr 2.43 -0.95 18.31", "N 0.81 0.58 18.81", "Zr 2.43 2.13 19.30", "N 4.05 3.71 19.70", "Zr 2.43 5.27 20.12", "N 2.43 -1.60 20.56", "Zr 0.81 -0.06 21.02", "N 2.43 1.50 21.51", "Zr 4.05 3.08 21.90", "N 2.43 4.65 22.29", "Zr 4.05 6.21 22.78", "N 0.81 -0.67 23.25", "Zr 2.43 0.88 23.69", "N 4.05 2.44 24.11", "Zr 2.43 4.02 24.50", "N 4.05 5.57 24.99", "Zr 0.81 -1.32 25.49", "N 2.43 0.25 25.96", "Zr 0.81 1.88 26.35", "N 2.43 3.37 26.65", "Zr 4.05 4.89 27.15", "N 0.81 -1.94 27.71", "Zr 2.43 -0.33 28.08", "N 0.81 1.09 28.39"]}, "notes_on_the_results": {"doubts": ["In r²SCAN, PBEsol and RPBE the cleaved cell is spin-polarised."]}, "run_times": ["search for the boundary's low forms, on the learned potential NEP89 (in LAMMPS) and the learned potential PET-MAD, 2 runs: 344 to 491 s each on 16 vCPUs (AMD EPYC).", "r²SCAN relaxation of the bulk, in our DFT code (2 atoms): 17 s on 16 vCPUs (AMD EPYC).", "r²SCAN relaxation of one form of the boundary, with single points of it and of the perfect crystal, in our DFT code, 4 runs (62 to 124 atoms): 163 to 1,070 s each on 16 vCPUs (AMD EPYC, Intel Xeon).", "r²SCAN single points of the bicrystal and the perfect crystal, in our DFT code (62 atoms): 488 s on 16 vCPUs (AMD EPYC).", "search for the weakest cut, on the learned potential PET-MAD (62 atoms): 50 s on 16 vCPUs (AMD EPYC).", "r²SCAN relaxation and single point of the cleaved cell, in our DFT code, 2 runs (62 atoms): 6,749 to 8,734 s each on 16 vCPUs (Intel Xeon).", "PBEsol relaxation of the bulk, in our DFT code (2 atoms): 16 s on 16 vCPUs (AMD EPYC).", "PBEsol single points of the bicrystal and the perfect crystal, in our DFT code (62 atoms): 43 s on one H100.", "PBEsol single point of the cleaved cell, in our DFT code (62 atoms): 37 s on one H100.", "RPBE relaxation of the bulk, in our DFT code (2 atoms): 15 s on 16 vCPUs (AMD EPYC).", "RPBE single points of the bicrystal and the perfect crystal, in our DFT code (62 atoms): 36 s on one H100.", "RPBE single point of the cleaved cell, in our DFT code (62 atoms): 49 s on one H100.", "r²SCAN single points of the bicrystal and the perfect crystal, in our DFT code, 2 runs (64 to 124 atoms): 56 to 83 s each on one H100.", "search for the perfect crystal's weakest flat cut, on the learned potential PET-MAD (12 atoms): 38 s on 8 vCPUs (AMD EPYC).", "r²SCAN relaxation and single point of the cleaved cell, in our DFT code (12 atoms): 276 s on 8 vCPUs (Intel Xeon).", "r²SCAN relaxation and single point of the cleaved cell, in our DFT code (32 atoms): 61 s on one H100."]}